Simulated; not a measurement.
{"property": "segregation of a dopant, solute or vacancy to a planar fault", "host": "ZnSe", "host_structure": "zinc-blende", "fault": "coherent twin boundary on (1 1 1)", "guest": "Cd on a site of Zn, neutral", "series": ["Guests on sites of Zn at the coherent twin boundary on (1 1 1) in zinc-blende ZnSe"], "definition": "A segregation energy is that of the cell with the guest at a site, less that with it at the reference, 7.8 Å from the fault's middle. A negative one means that the fault binds the guest. The twin is a rotated one, which keeps the crystal's polarity. The record is for this charge alone, which needn't be the stable one.", "method": "r²SCAN, with plane waves and PAW, in a fixed periodic cell of 240 sites, in which the faults lie 16 Å apart and the guest 13.9 Å from its images. The learned potential PET-MAD, which knows no charge, relaxed 20 starts, with the guest or its neighbours pushed off each site. r²SCAN relaxed every atom, from each ideal site, shaken and without symmetry. The plane waves faded out smoothly about a cutoff of 450 eV, with Gaussian smearing of 0.01 eV, and energies are taken to zero width. The k-mesh was 2×2×1, shifted off Γ. The DFT code's search for lower electronic states ran on each final structure, and included magnetic ones. HSE06 and PBEsol repeated the main sites as single points on r²SCAN's structures, at 300 and 300 eV. The structures were scaled by 0.994 for PBEsol, which brings the pure host to that functional's own volume. There is no spin–orbit coupling, and no vibration or temperature. Neighbours are listed out to 2.99 Å, or to 1.22 times the nearest one's distance if that is more.", "known_errors": "No segregation energy has been checked against a measurement. Wider or longer cells moved ten guests' energies by 0.003 eV (3%) on average, and at most by 0.019. A search with about three times the starts, and harder shakes, changed one of 32 cases drawn at random by over 0.01 eV: an interstitial H, by 0.08. None of those guests had a lone pair.", "segregation_energy_on_the_site_nearest_the_fault's_middle_eV": {"r2SCAN": -0.014, "HSE06": -0.012, "PBEsol": -0.013}, "agreement": "The methods agree on the sign. They span 0.002, or 15% of their mean size.", "sites": [{"height_ang": -1.23, "segregation_energy_eV": {"r2SCAN": -0.014, "HSE06": -0.012, "PBEsol": -0.013}, "r2SCAN": {"without_the_guest": {"stacking": "hexagonal", "neighbours_ang": "4 Se at 2.456", "bader_charge_e": 0.84}, "neighbours_ang": "4 Se at 2.614", "move_off_the_site_ang": 0.0, "bader_charge_e": 0.8, "gap_on_a_mesh_that_misses_the_band_edges_eV": 2.54}}, {"height_ang": 2.05, "segregation_energy_eV": {"r2SCAN": -0.008, "HSE06": -0.006, "PBEsol": -0.007}, "r2SCAN": {"without_the_guest": {"stacking": "cubic", "neighbours_ang": "4 Se at 2.454", "bader_charge_e": 0.84}, "neighbours_ang": "4 Se at 2.613", "move_off_the_site_ang": 0.0, "bader_charge_e": 0.81, "gap_on_a_mesh_that_misses_the_band_edges_eV": 2.54}}, {"height_ang": -4.51, "segregation_energy_eV": {"r2SCAN": 0.001}, "r2SCAN": {"without_the_guest": {"stacking": "cubic", "neighbours_ang": "4 Se at 2.454", "bader_charge_e": 0.84}, "neighbours_ang": "4 Se at 2.611", "move_off_the_site_ang": 0.0, "bader_charge_e": 0.8, "gap_on_a_mesh_that_misses_the_band_edges_eV": 2.54}}, {"height_ang": 5.32, "segregation_energy_eV": {"r2SCAN": 0.0}, "r2SCAN": {"without_the_guest": {"stacking": "cubic", "neighbours_ang": "4 Se at 2.454", "bader_charge_e": 0.84}, "neighbours_ang": "4 Se at 2.612", "move_off_the_site_ang": 0.0, "bader_charge_e": 0.8, "gap_on_a_mesh_that_misses_the_band_edges_eV": 2.54}}, {"height_ang": -7.78, "role": "the reference", "stands_at_eV": 0.0, "r2SCAN": {"without_the_guest": {"stacking": "cubic", "neighbours_ang": "4 Se at 2.454", "bader_charge_e": 0.84}, "neighbours_ang": "4 Se at 2.611", "move_off_the_site_ang": 0.0, "bader_charge_e": 0.8, "gap_on_a_mesh_that_misses_the_band_edges_eV": 2.54}}], "change_in_the_fault's_energy_for_each_percent_of_those_sites_mJ_per_m2": {"about": "It's an estimate for dilute guests spread at random, with no segregation. One part sums the energies on the 3 atomic planes of Zn nearest the fault, and is uncertain by about 0.2, from the reference alone. The other is from the fault's own stress, as each per cent changes the lattice by +0.081%, taken as alike along all axes.", "r2SCAN": -0.1, "its_parts": {"from_the_sites": -0.3, "from_the_lattice": 0.1}}, "relaxation_volume_at_the_reference_from_the_cell's_pressure_r2SCAN_ang3": 11.0, "clean_fault_r2SCAN": {"energy_mJ_per_m2": 9.2, "expansion_along_the_normal_ang": 0.012, "volume_for_each_site_ang3": 22.76}, "perfect_crystal_r2SCAN": {"space_group": "F-43m (216)", "unstrained_cell_to_which_the_indices_refer": {"a_ang": 5.667, "b_ang": 5.667, "c_ang": 5.667, "alpha": 90.0, "beta": 90.0, "gamma": 90.0}, "bulk_modulus_at_fixed_shape_and_sites_GPa": 65, "unstrained_gap_eV": 1.88}, "structures_r2SCAN": {"about": "The atoms are those nearest the guest, in Å from it, with z along the fault's normal.", "cell_ang": [[12.021, -6.94, 0.0], [0.0, 13.88, 0.0], [0.0, 0.0, 32.739]], "at_a_height_of_-1.23_ang": ["Cd 0.000 0.000 0.000", "Se 2.130 1.230 -0.884", "Se 0.000 -2.459 -0.884", "Se -2.130 1.230 -0.884", "Se 0.000 0.000 2.616", "Zn 2.029 3.505 -0.004", "Zn 4.049 0.005 -0.004", "Zn -2.021 -3.509 -0.004", "Zn 2.020 -3.509 -0.004", "Zn -2.029 3.504 -0.004", "Zn -4.050 0.005 -0.004", "Zn 2.027 1.171 3.314", "Zn 0.000 -2.341 3.314", "Zn -2.028 1.171 3.314", "Zn 2.026 1.170 -3.324", "Zn 0.000 -2.339 -3.324", "Zn -2.026 1.170 -3.324"], "at_the_reference": ["Cd 0.000 0.000 0.000", "Se 2.130 1.230 -0.876", "Se 0.000 -2.460 -0.876", "Se -2.130 1.230 -0.876", "Se 0.000 0.000 2.613", "Zn 2.026 3.506 -0.001", "Zn 4.049 0.002 -0.001", "Zn -2.023 -3.507 -0.001", "Zn 2.023 -3.507 -0.001", "Zn -4.049 0.002 -0.001", "Zn -2.026 3.506 -0.001", "Zn -2.027 -1.170 3.310", "Zn 2.027 -1.170 3.310", "Zn 0.000 2.341 3.310", "Zn 2.026 1.170 -3.316", "Zn 0.000 -2.340 -3.316", "Zn -2.027 1.170 -3.316"]}, "run_times": ["r²SCAN relaxation of the perfect crystal, in the DFT code (2 atoms): 9 s on 8 vCPUs (AMD EPYC).", "r²SCAN relaxation of a fault, with single points of it and of the perfect crystal, in the DFT code (20 atoms): 309 s on 16 vCPUs (Intel Xeon).", "a search of a guest's sites and forms on the learned potential PET-MAD (240 atoms): 114 s on 16 vCPUs (AMD EPYC).", "r²SCAN runs of the wide cell without a guest, in the DFT code, 2 runs (240 atoms): 122 to 770 s each on 16 vCPUs (Intel Xeon).", "r²SCAN relaxation and single point of a guest at one site, in the DFT code, 5 runs (240 atoms): 753 to 2,493 s each on 16 vCPUs (AMD EPYC, Intel Xeon, Intel Xeon 6975P-C).", "HSE06 single points on r²SCAN's structures, in the DFT code (240 atoms): 104 s on one H100.", "PBEsol search for the perfect crystal's volume, in the DFT code (2 atoms): 4 s on 8 vCPUs (AMD EPYC).", "PBEsol single points on r²SCAN's structures, in the DFT code, 3 runs (240 atoms): 333 to 426 s each on 16 vCPUs (AMD EPYC, Intel Xeon 6975P-C)."]}